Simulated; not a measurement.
{"material": "amorphous Ge₃₃Te₆₇", "family": "chalcogenide glasses", "design": {"Ge": 33, "As": 0, "Sb": 0, "Si": 0, "Ga": 0, "chalcogens": {"Te": 100}}, "nominal_atomic_percent": {"Ge": 33, "Te": 67.0}, "method": "One small cell of this glass, which a learned potential quenched from the melt. r²SCAN-D3 in the DFT code relaxed the atoms without spin, in a cell whose volume the potential had set, and HSE06 was run on the result. A gap lies between a cell's highest filled and lowest empty levels at Γ. The gap without tail states leaves about four orbitals per hundred atoms out of each band. The formation energy is from the elements' crystals, with no correction. The quench is many orders of magnitude faster than any real melt's, and the glass has no hydrogen or pores, so a deposited film may be denser or lighter. This composition may crystallise or unmix when it is really melted. In tests r²SCAN-D3 lowered the potential's resting cells by 20 to 75 meV/atom, so the potential's structures are approximate.", "check_against_measurements": "None of these values has been checked against measurements.", "atoms_in_the_cell": {"Ge": 26, "Te": 53}, "shows_crystalline_order": false, "formation_energy_ev_per_atom": 0.055, "r2scan_gap_ev": 0.251, "r2scan_gap_without_tail_states_ev": 0.843, "hse06_gap_ev": 0.406, "hse06_gap_without_tail_states_ev": 1.149, "relaxation": {"converged": true, "steps": 13, "energy_change_ev": -1.955, "largest_force_left_ev_per_angstrom": 0.037}, "structure_from_the_learned_potential": {"cubic_cell_side_angstrom": 13.928, "positions_angstrom": {"Ge": [[7.502, 9.382, 4.006], [9.595, 4.228, 4.012], [0.882, 2.529, 8.162], [1.509, 2.315, 10.694], [13.881, 11.434, 9.638], [0.081, 5.507, 4.971], [9.677, 1.275, 1.833], [11.643, 1.484, 12.18], [2.577, 8.79, 10.739], [1.336, 8.239, 2.949], [6.12, 2.384, 2.983], [4.883, 3.447, 9.811], [5.311, 10.595, 3.84], [2.718, 3.247, 12.732], [5.596, 11.302, 11.503], [5.613, 10.718, 9.082], [12.376, 2.32, 5.715], [2.863, 10.313, 0.312], [10.916, 5.736, 11.628], [1.681, 12.594, 3.237], [9.006, 8.868, 9.381], [9.25, 12.542, 12.275], [3.681, 3.765, 5.859], [12.286, 7.804, 10.815], [1.022, 6.549, 13.411], [2.225, 10.542, 6.448]], "Te": [[11.793, 3.6, 10.403], [1.101, 9.199, 8.402], [9.288, 9.774, 11.986], [7.408, 2.921, 9.378], [4.64, 4.859, 12.005], [3.94, 1.186, 13.863], [3.356, 7.745, 13.91], [13.877, 0.61, 2.447], [12.829, 7.692, 0.589], [8.528, 8.442, 1.803], [0.693, 6.38, 10.785], [0.263, 11.829, 5.397], [1.006, 4.156, 0.514], [0.562, 10.67, 1.582], [6.896, 0.496, 8.186], [4.813, 11.596, 1.495], [6.814, 13.437, 12.33], [6.574, 9.17, 12.627], [0.191, 0.367, 11.833], [7.032, 4.245, 1.372], [3.58, 1.82, 2.568], [13.532, 4.793, 7.451], [8.277, 5.747, 11.655], [7.92, 6.468, 9.033], [12.341, 4.158, 3.407], [6.238, 3.385, 5.382], [2.515, 5.248, 4.032], [7.956, 10.81, 7.975], [2.93, 11.522, 11.834], [11.695, 0.154, 4.08], [3.506, 8.912, 4.803], [11.41, 8.415, 8.288], [9.129, 0.239, 6.481], [11.71, 11.28, 8.012], [2.339, 1.583, 6.131], [11.207, 5.464, 0.295], [12.915, 0.751, 7.97], [10.663, 13.046, 0.489], [9.851, 6.553, 5.364], [10.83, 9.776, 2.543], [9.857, 2.949, 6.502], [7.42, 0.136, 2.772], [3.644, 5.048, 8.123], [8.591, 2.694, 13.658], [3.914, 12.209, 7.621], [12.824, 10.205, 11.802], [5.447, 12.784, 5.229], [7.24, 7.319, 5.626], [9.538, 10.882, 4.765], [13.414, 8.031, 4.909], [4.718, 8.293, 9.175], [10.429, 13.802, 10.359], [3.79, 1.09, 10.109]]}}, "structure_relaxed_by_dft": {"cubic_cell_side_angstrom": 13.928, "positions_angstrom": {"Ge": [[7.373, 9.171, 3.912], [9.724, 4.287, 3.873], [0.623, 2.574, 8.345], [1.498, 2.304, 10.715], [0.099, 11.411, 9.578], [0.033, 5.625, 5.084], [9.821, 1.117, 2.07], [11.54, 1.613, 12.22], [2.89, 8.758, 10.825], [1.188, 8.138, 2.862], [5.94, 2.182, 2.744], [5.017, 3.478, 9.844], [5.273, 10.604, 3.888], [2.695, 3.417, 12.629], [5.815, 11.454, 11.449], [5.858, 10.73, 8.988], [12.456, 2.346, 5.833], [2.947, 10.309, 0.369], [10.845, 5.701, 11.743], [1.651, 12.758, 3.192], [8.798, 8.607, 9.2], [9.261, 12.641, 12.412], [3.584, 3.658, 5.908], [12.35, 7.732, 10.969], [0.939, 6.576, 13.381], [2.089, 10.55, 6.359]], "Te": [[11.476, 3.601, 10.285], [1.324, 9.18, 8.504], [9.271, 9.922, 12.0], [7.577, 2.778, 9.871], [4.506, 5.128, 11.814], [3.817, 1.224, 13.559], [3.302, 7.752, 0.057], [13.674, 0.605, 2.317], [12.781, 7.618, 0.645], [8.176, 7.93, 1.738], [0.668, 6.283, 10.788], [0.128, 12.106, 5.365], [1.238, 4.298, 0.619], [0.671, 10.594, 1.685], [6.833, 0.733, 8.135], [4.915, 11.627, 1.498], [6.83, 13.622, 12.489], [6.758, 9.563, 13.024], [0.109, 0.566, 12.041], [6.906, 3.979, 1.137], [3.411, 1.68, 2.351], [13.43, 4.894, 7.568], [8.254, 5.989, 11.571], [8.174, 5.956, 8.811], [12.426, 4.236, 3.423], [6.028, 3.168, 5.15], [2.494, 5.238, 4.154], [8.186, 10.82, 7.752], [3.134, 11.429, 11.805], [11.794, 0.09, 4.299], [3.448, 8.899, 4.739], [11.446, 8.332, 8.439], [9.142, 0.497, 6.617], [11.765, 11.058, 8.133], [2.096, 1.593, 6.381], [11.177, 5.282, 0.379], [12.686, 0.819, 8.151], [10.91, 13.065, 0.53], [9.794, 6.626, 5.19], [9.9, 10.204, 1.648], [9.89, 3.179, 6.427], [7.378, 13.924, 2.675], [3.966, 5.049, 8.039], [9.008, 2.676, 13.799], [3.971, 12.089, 7.551], [13.116, 10.138, 11.783], [5.532, 12.855, 5.319], [7.071, 7.105, 5.475], [9.522, 10.562, 4.479], [13.41, 8.188, 4.932], [5.216, 8.303, 9.492], [10.401, 13.829, 10.45], [3.835, 1.151, 10.164]]}}, "run_times": ["a learned potential's quench at 0.5 K/ps in LAMMPS, 4 melts to a run, 4 runs (400 atoms): 6,511 to 6,773 s each on 4 vCPUs (AMD EPYC, Intel Xeon).", "a learned potential's quench of 6 small cells in LAMMPS (79 atoms): 164 s on 4 vCPUs (AMD EPYC).", "r²SCAN-D3 relaxation, 6 runs (79 to 81 atoms): 181 to 381 s each on 16 vCPUs (AMD EPYC, Intel Xeon).", "r²SCAN-D3 single point, 6 runs (79 to 81 atoms): 9 to 18 s each on 16 vCPUs (AMD EPYC, Intel Xeon).", "HSE06 single point, 6 runs (79 to 81 atoms): 30 to 88 s each on 16 vCPUs (AMD EPYC, Intel Xeon)."]}